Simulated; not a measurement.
{"series": "Interstitial C at the ⟨100⟩ edge dislocation in bcc elements", "what_changes": "the host", "about": "These values are gathered from the members' own records, and the series may have further members that aren't given here. A pair of members is compared in the methods that have both. The methods disagree on it if two put it in opposite orders, each by more than any stated margin, and it's otherwise too close to tell if one is within that margin. Signs are counted likewise. A percentage is null where the mean size is within the margin. Agreement between methods doesn't show that they're right.", "quantities": [{"quantity": "the binding energy at the best place found, in eV (positive for attraction)", "methods_and_checks": ["Plane-wave PAW DFT, on periodic arrays of dislocations 1 to 4 nm apart. PBEsol relaxed the structures, or RPBE those of Fe, Co and Ni, and the other methods are single points. This kind of calculation narrowly missed its check against measurements. r²SCAN gave 9 of 13 bindings within a factor of 1.5 (median error 18%), while H in Al, N in Fe, O in Ta and Ag in Al were 36 to 70% too weak. Differences between like cases had 13 of 16 signs right, but a median error of 53%, where 50% was allowed. That covers only the hosts Al, Fe, Ni, Cu, Ag, Ta and W."], "members": [{"member": "Mo", "PBEsol": 2.57, "r²SCAN": 2.65, "RPBE": 2.41}, {"member": "Ta", "PBEsol": 1.03, "r²SCAN": 0.94, "RPBE": 0.81}, {"member": "W", "PBEsol": 3.02, "r²SCAN": 3.14, "RPBE": 2.86}], "agreement": {"margin": 0.03, "all methods": {"on_each_member's_sign": {"agree": 3, "disagree": 0}, "on_each_pair's_order": {"agree": 3, "disagree": 0}}, "r²SCAN against PBEsol": {"on_each_member's_sign": {"agree": 3, "disagree": 0}, "on_each_pair's_order": {"agree": 3, "disagree": 0}, "mean_difference": 0.0367, "mean_absolute_difference_as_percent_of_the_mean_size": 4.4, "mean_absolute_difference_in_changes_between_members_as_percent_of_their_mean_size": 10.6}, "RPBE against PBEsol": {"on_each_member's_sign": {"agree": 3, "disagree": 0}, "on_each_pair's_order": {"agree": 3, "disagree": 0}, "mean_difference": -0.18, "mean_absolute_difference_as_percent_of_the_mean_size": 8.2, "mean_absolute_difference_in_changes_between_members_as_percent_of_their_mean_size": 3.0}}}]}